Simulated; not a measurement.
{"formula": "TiIrSn", "space_group": "Cm", "property": "Bader charges", "method": {"name": "r²SCAN, with Bader's analysis of the density", "program": "our DFT code", "known_error": "In our tests on over 100 crystals, our DFT code's and VASP's mean charges of an element differed by 0.01 e in the median, and by about 0.3 e at most, in perchlorates, where our DFT code's match a calculation with all the electrons."}, "notes": ["A Bader charge is not an oxidation state: in a salt it's usually smaller, and in an alloy it also counts how the atoms share the space.", "Our own script averages the atoms' charges, and gives any maximum of the density on a bond between two like atoms of a non-metal or metalloid to those atoms.", "The values leave out spin–orbit coupling.", "The remaining notes are on the crystal's structure and ground state.", "In an intermetallic compound, boride, carbide or silicide of a transition metal, the gap in r²SCAN can be too wide as well as too narrow."], "structure": {"cell": {"a": 7.661, "b": 4.566, "c": 7.47, "beta": 120.5}, "sites": [["Ti", "2a", 0, 0, 0], ["Ti", "2a", 0.0903, 0, 0.5097], ["Ir", "2a", 0.2854, 0, 0.911], ["Ir", "2a", 0.3388, 0, 0.3552], ["Sn", "2a", 0.5537, 0, 0.7705], ["Sn", "2a", 0.6422, 0, 0.2812]], "relaxed_in": "r²SCAN", "starting_structure": "a guess, made by putting other elements into another crystal's structure, and relaxing or resizing it with learned potentials"}, "values": {"mean_charges_e": {"Ti": 1.49, "Ir": -1.79, "Sn": 0.3}, "mean_basin_volumes_Å3": {"Ti": 10.8, "Ir": 25.2, "Sn": 20.3}}, "ground_state": {"method": "r²SCAN", "program": "our DFT code", "energy_above_hull_meV_per_atom": 0, "magnetic_order": "none"}, "run_times": {"this_property": ["Our DFT code, r²SCAN single point with Bader charges (6 atoms, 324 k-points): 32 s on 4 vCPUs (AMD EPYC)."]}}